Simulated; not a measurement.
{"formula": "Mn5S6", "space_group": "P-31c", "property": "orbital make-up of the electronic states", "method": {"name": "r²SCAN, with Löwdin's projections of the states", "program": "our DFT code", "known_error": "In our tests on 61 crystals, our DFT code and VASP agreed within 0.05 eV on a centre and 1 point on a share nine times in ten, but another choice of orbitals often changes a share by 10 to 60% of itself, and typically moves a centre by 0.1 eV, or by 0.3 for an early metal's d and 0.7 for a metal's p."}, "notes": ["Our DFT code projects the states on free atoms' orbitals, made orthogonal by Löwdin's method, and our own script averages over energy, so counts and shares are approximate.", "A shell's centre is the mean energy of the middle 80% of its filled states, over all its element's atoms, and its marks are the means around their 10% and 90% points. Its count includes its share of the bonds, so a formally empty shell has one too.", "Energies are from the Fermi level, and states are counted down to −12 eV, or −17 for S 3p. A shell may have gaps between its marks, so its centre is a mean and needn't be a level. Weight in a distant band can pull a mark far out, and the centre too.", "Densities of states are of both spins, and are converged to about 5%, except beside narrow peaks and in dips. Those at the Fermi level are averaged over about 0.1 eV, so beside a steep edge they take in its tail.", "The rest of the states lies in shells that aren't named, such as most elements' outer s, or in no orbital, as between the atoms. Most metals' empty p shells aren't projected on, so their neighbours' counts and shares take in part of that weight.", "The remaining notes are on the crystal's structure and ground state.", "Without a U, r²SCAN can turn an insulating sulfide or selenide with moments into a metal, as r²SCAN did GaV₄S₈ in our tests, though most such metals had no gap in HSE06 either.", "r²SCAN can give a metal moments that are too large, or that the real one lacks, and can choose the wrong order.", "r²SCAN's large moments on Mn made several metals' volumes over 5% too large in our tests."], "caution": "The crystal's structure or ground state is in some doubt; see the notes after the results.", "structure": {"cell": {"a": 6.178, "c": 11.762}, "sites": [["Mn", "2a", 0, 0, 0.25], ["Mn", "2b", 0, 0, 0], ["Mn", "2c", "1/3", "2/3", 0.25], ["Mn", "4f", "1/3", "2/3", 0.5136], ["S", "12i", 0.0133, 0.3362, 0.1215]], "relaxed_in": "r²SCAN", "starting_structure": "a guess, made by putting other elements into another crystal's structure, and relaxing or resizing it with learned potentials"}, "values": {"filled_shells": {"Mn 3d": {"electrons_per_atom": 5.3, "centre_eV": -3.37, "lower_mark_eV": -5.0, "upper_mark_eV": -1.3}, "S 3p": {"electrons_per_atom": 4.9, "centre_eV": -3.66, "lower_mark_eV": -5.8, "upper_mark_eV": -1.1}}, "states_at_the_fermi_level_per_eV_per_atom": 0.29, "mean_states_per_eV_per_atom_in_ranges_from_the_fermi_level": {"−1.5 to 0 eV": 0.46, "−0.3 to 0 eV": 0.31, "0 to 0.3 eV": 0.36, "0 to 1.5 eV": 0.16}, "shares_at_the_fermi_level_percent": {"S 3p": 56, "Mn 3d": 39, "the rest": 5}, "states_at_the_fermi_level_per_eV_per_atom_of_its_element": {"Mn 3d": 0.25, "S 3p": 0.3}}, "ground_state": {"method": "r²SCAN", "program": "our DFT code", "energy_above_hull_meV_per_atom": 43, "magnetic_order": "antiferromagnetic", "kind_of_order_is_decided_in_this_method": false}, "notes_on_the_results": {"notes": ["Within 1.5 eV of the Fermi level the density of states, per eV and atom and averaged over about 0.1 eV, is highest (0.69) at the upper end of that range. Unaveraged, it is under 0.002, as in a gap or a very light band, from about +0.67 to +1.27 eV.", "The remaining notes are on the crystal's structure and ground state.", "The magnetic order is undecided, since the lowest states are too close to rank with confidence.", "The magnetic order is in doubt, since the runs that ranked the orders may have filled the orbitals differently.", "In its magnetic order, a distortion strains the crystal by up to 1.9% and shifts atoms by up to 0.07 Å, which is averaged out in the structure that is given."]}, "run_times": {"this_property": ["Our DFT code, r²SCAN single point with density of states (44 atoms, 72 k-points, 396-point k-mesh for the density of states, spin-polarised): 10 min on 16 vCPUs (Intel Xeon)."]}}